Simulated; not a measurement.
{"material": "Pnnm PtGe₂(110) on R-3m CdCN₂(01-12)", "family": "metals on semiconductors and insulators", "design": {"substrate": "CdCN2", "film": "PtGe2", "fit": 1}, "method": "One abrupt interface between two stoichiometric slabs in vacuum, at 0 K, with the film strained to the substrate. Indices are on the axes of each space group's standard setting. Each crystal was relaxed beforehand in r²SCAN+rVV10 in VASP. The learned potential PET-MAD ranked its faces and endings, and with D3 chose the arrangement, and but for magnetic metals and some other magnets set the film's thinning and inner displacements and each slab's far face, which DFT holds as they are. r²SCAN+rVV10 in our DFT code (PAW, 480 eV, dipole correction) relaxed up to 6 Å on each side of the interface, and the same atoms of each slab alone, for up to three pairs of endings. The values are those of the pair with the highest work of separation less the cost of its two cuts, which is the potential's less what the bare slabs gain in DFT. Band edges are those of the unstrained bulk crystals in HSE06, plus any spin–orbit shift from r²SCAN in VASP, lined up by the atoms' potentials in each slab's middle, and followed to the interface along any field there.", "check_against_measurements": {"summary": "The barriers were compared with published measurements on 249 pairs, whatever face was measured and with a pair's two barriers related by its measured gap, and were 0.45 eV off for electrons and 0.53 for holes (root mean square), with the largest misses on wide gaps. Their differences between two substrates under one metal beat predicting none, though for electrons only narrowly without the gaps of over 5 eV, but those between two metals on one substrate didn't: they were 0.44 eV off against 0.38, though 70% of those measured at 0.2 eV or more had the right sign. The works were compared with those of 62 pairs, mostly from liquid drops on ceramics or glass and then raised by 28% (the median by which the solid metals' calculated surface energies exceed their liquids' measured surface tensions), and were 0.76 J/m² too high on average, most of all on nitrides, SiC and diamond, and their differences were worse than predicting none (1.04 against 0.54 J/m²). The dipole is unchecked. Where two metals' barriers were calculated to differ by 0.65 eV or more, the measured difference was typically a third of that, so a ranking of metals is the calculation's, and may not hold in real contacts. The 25 electron barriers that were calculated at 0.6 eV or less, with 1.5 eV or more for holes, were 0.5 eV too low on average. About a fifth of the library was added after this comparison: most of its magnets, ordered alloys and semimetals, every crystal of over 24 atoms, and those with Pr, Nd or a noble gas. Eleven electron barriers with those metals, seven of them Cr's, were then 0.77 eV off, or 0.43 without Cr on BN, which was 2.2 eV too low. Three more were stopped unfinished.", "properties": {"electron barrier": {"bar": "missed, with an error in a change of substrate of 0.63 eV, against a bar of 0.40 and 1.31 for predicting no change", "least_change_taken_as_resolved": "0.65 eV"}, "hole barrier": {"bar": "missed, with an error in a change of substrate of 0.80 eV, against a bar of 0.40 and 1.71 for predicting no change", "least_change_taken_as_resolved": "0.8 eV"}}, "failed": {"a barrier's change between two metals on one substrate": "an error of 0.44 eV, against a bar of 0.40 and 0.38 for predicting no change", "work of separation": "an error in a change of 1.04 J/m², against a bar of 0.45 and 0.54 for predicting no change"}}, "known_limit": "Against measurements of liquid metals on crystals with a gap, this method's works of separation did worse than predicting no change. They are those of ideal, clean faces, and can be many times the measured ones, above all on diamond, SiC and nitrides. Our DFT code often warns that a k-mesh, which is shifted off Γ, lacks the crystal's symmetry. For 107 bulk crystals with that warning, the HSE06 gaps were within 0.1 eV of VASP's. Its effect on the slabs is untested.", "warnings": ["Nothing tests how far the two crystals would react in time, or whether this interface could be grown. Other faces, endings or oxygen contents can give very different values."], "caution": "Some of these results are doubtful; see the notes after them.", "substrate": {"formula": "CdCN2", "space_group": "R-3m", "lattice_lengths_A": [3.533, 3.533, 14.586], "face": "(01-12)", "cells_in_the_ending": 1, "outer_planes_before_relaxing": "N, CdC at 0.5 Å, N at 1.0 Å, N at 2.8 Å", "on_the_relaxed_bare_face": "each element's outermost atom lies at a depth of 0.0 Å for N, 0.3 Å for C and 0.4 Å for Cd", "hse06_gap_eV": 3.6, "r2scan_rvv10_gap_without_spin_orbit_coupling_eV": 2.73, "spin_orbit_coupling_included": true, "bare_ionisation_energy_eV": 5.71, "bare_electron_affinity_eV": 2.11}, "film": {"formula": "PtGe2", "space_group": "Pnnm", "lattice_lengths_A": [5.759, 6.216, 2.939], "face": "(110)", "cells_in_the_ending": 1, "outer_planes_before_relaxing": "Ge, Ge at 1.1 Å, Pt₂ at 1.9 Å, Ge at 2.8 Å", "on_the_relaxed_bare_face": "each element's outermost atom lies at a depth of 0.0 Å for Ge and 1.3 Å for Pt", "note": "The lattice lengths are the unstrained crystal's, and the bare levels the strained film's.", "bare_work_function_eV": 4.42}, "fit": "3 cells of PtGe₂(110) on 4 of CdCN₂(01-12), with [1-11] along [4-1-3-1], in 74.5 Å² and 166 atoms; the film is strained by +2.4% and −2.6% in the plane and +0.4% along its normal", "values": {"electron_barrier_eV": 1.64, "hole_barrier_eV": 1.95, "work_of_separation_J_per_m2": 0.48, "shortest_distance_across_A": 2.05, "interface_dipole_eV": 0.67}, "standard_errors": {}, "definitions": {"electron_barrier_eV": "The substrate's conduction edge less the Fermi level.", "hole_barrier_eV": "The Fermi level less the substrate's valence edge.", "work_of_separation_J_per_m2": "The energy to part the interface into two relaxed slabs, with the film still strained.", "shortest_distance_across_A": "The shortest distance between an atom of the substrate and one of the film.", "interface_dipole_eV": "How far joining raises the film's levels against the substrate's, from where a common vacuum level puts them."}, "search": ["the learned potential PET-MAD, with D3's dispersion, relaxed 32 placings, and has a work of separation of 0.50 J/m² for this one", "CdCN₂ ends, before relaxing and in one cell of its face, in N, CdC at 0.5 Å, N at 1.0 Å, N at 2.8 Å", "PtGe₂ ends, before relaxing and in one cell of its face, in Ge, Ge at 1.1 Å, Pt₂ at 1.9 Å, Ge at 2.8 Å"], "other_endings": [], "bonding": "shortest distance across 2.05 Å (Ge–N, the film's atom first); contacts within 1.17 times their covalent radii and 0.7 Å of both atoms' shortest: Ge–N 2.7 per nm² at 2.05–2.22 Å, Ge–Cd 2.7 per nm² at 2.64–2.87 Å", "structure": {"cell_A": [[7.066, 5.273, 0.0], [-7.066, 5.273, 0.0], [0.0, 0.0, 44.8]], "symbols": "N Cd C N N Cd C N N Cd C N N Cd C N N Cd C N N Cd C N N Cd C N N Cd C N N Cd C N N Cd C N N Cd C N N Cd C N N Cd C N N Cd C N N Cd C N N Cd C N N Cd C N N Cd C N N Cd C N N Cd C N N Cd C N N Cd C N N Cd C N N Cd C N N Cd C N N Cd C N N Cd C N N Cd C N Ge Ge Pt Pt Ge Ge Ge Ge Pt Pt Ge Ge Ge Ge Pt Pt Ge Ge Ge Ge Pt Pt Ge Ge Ge Ge Pt Pt Ge Ge Ge Ge Pt Pt Ge Ge Ge Ge Pt Pt Ge Ge Ge Ge Pt Pt Ge Ge Ge Ge Pt Pt Ge Ge", "substrate_atoms": 112, "positions_from_the_learned_potential_A": [[-1.76, 7.15, 6.93], [3.54, 3.27, 7.33], [-1.76, 5.98, 7.24], [5.3, 4.78, 7.58], [-0.0, 8.4, 9.68], [5.3, 4.62, 10.02], [-3.53, 7.25, 10.09], [-3.53, 6.09, 10.49], [5.3, 4.31, 12.38], [-3.53, 5.81, 12.85], [-1.77, 8.45, 12.85], [-1.77, 7.31, 13.33], [-0.0, 5.49, 15.2], [-1.77, 6.99, 15.67], [3.53, 4.36, 15.67], [3.53, 3.22, 16.15], [-1.77, 6.68, 18.02], [3.53, 2.91, 18.5], [-1.77, 5.54, 18.5], [5.3, 4.41, 18.97], [-0.01, 7.91, 20.92], [5.33, 4.15, 21.31], [-3.5, 6.76, 21.28], [-3.52, 5.61, 21.71], [-1.88, 9.02, 23.84], [-3.52, 5.3, 23.97], [-1.83, 7.89, 24.26], [-1.77, 6.7, 24.68], [1.77, 1.88, 6.93], [0.0, 3.27, 7.33], [-5.3, 5.98, 7.24], [1.77, 4.78, 7.58], [3.53, 3.13, 9.68], [1.77, 4.62, 10.02], [-0.0, 1.98, 10.09], [0.0, 0.82, 10.49], [1.77, 4.31, 12.38], [0.0, 0.54, 12.85], [1.77, 3.17, 12.85], [1.77, 2.04, 13.33], [-3.53, 5.49, 15.2], [1.77, 1.72, 15.67], [0.0, 4.36, 15.67], [0.0, 3.22, 16.15], [1.77, 1.4, 18.02], [-0.0, 2.91, 18.5], [-5.3, 5.54, 18.5], [1.77, 4.41, 18.97], [-3.49, 7.9, 20.84], [1.78, 4.17, 21.2], [-0.02, 1.47, 21.48], [-0.03, 0.38, 22.06], [1.76, 3.76, 23.41], [-6.96, 5.26, 24.37], [1.9, 2.68, 23.95], [2.05, 1.65, 24.61], [1.77, 7.15, 6.93], [0.0, 8.54, 7.33], [1.77, 5.98, 7.24], [-5.3, 4.78, 7.58], [-3.53, 3.13, 9.68], [-5.3, 4.62, 10.02], [-0.0, 7.25, 10.09], [0.0, 6.09, 10.49], [-5.3, 4.31, 12.38], [-0.0, 5.81, 12.85], [1.77, 8.45, 12.85], [1.77, 7.31, 13.33], [3.53, 5.49, 15.2], [1.77, 6.99, 15.67], [0.0, 9.63, 15.67], [0.0, 8.5, 16.15], [1.77, 6.68, 18.02], [0.0, 8.18, 18.5], [1.77, 5.54, 18.5], [-5.3, 4.41, 18.97], [3.51, 7.9, 20.89], [-5.33, 4.15, 21.31], [-0.05, 6.76, 21.33], [-0.07, 5.6, 21.73], [1.83, 9.13, 23.74], [0.03, 5.27, 24.05], [1.79, 7.92, 23.98], [1.74, 6.73, 24.19], [-1.76, 1.88, 6.93], [-3.53, 3.27, 7.33], [5.3, 5.98, 7.24], [-1.76, 4.78, 7.58], [-0.0, 3.13, 9.68], [-1.77, 4.62, 10.02], [3.53, 7.25, 10.09], [3.53, 6.09, 10.49], [-1.77, 4.31, 12.38], [3.53, 5.81, 12.85], [-1.77, 3.17, 12.85], [-1.77, 2.04, 13.33], [-0.0, 0.22, 15.2], [-1.77, 1.72, 15.67], [-3.53, 4.36, 15.67], [-3.53, 3.22, 16.15], [-1.77, 1.4, 18.02], [-3.53, 2.91, 18.5], [5.3, 5.54, 18.5], [-1.77, 4.41, 18.97], [-0.02, 2.54, 20.89], [-1.77, 4.07, 21.26], [3.57, 6.76, 21.34], [3.62, 5.62, 21.8], [-1.74, 3.75, 23.75], [3.52, 5.35, 24.12], [-2.06, 2.81, 24.45], [-2.41, 1.84, 25.15], [-1.0, 2.36, 37.87], [0.07, 6.7, 37.13], [4.73, 5.64, 36.44], [-1.19, 4.71, 36.44], [-2.45, 2.73, 35.49], [0.43, 4.38, 34.52], [1.78, 6.43, 34.2], [-2.4, 2.83, 33.02], [-0.13, 3.48, 32.24], [3.4, 6.12, 32.24], [-0.21, 5.89, 31.48], [5.04, 5.83, 30.28], [-0.71, 2.64, 29.94], [-0.08, 5.98, 29.04], [2.14, 6.52, 28.03], [-1.39, 4.1, 27.99], [-2.61, 2.04, 27.12], [0.88, 4.54, 26.67], [-3.35, 4.12, 37.87], [-2.28, 8.46, 37.13], [2.38, 7.4, 36.44], [-3.54, 6.46, 36.44], [-4.81, 4.48, 35.49], [-1.93, 6.13, 34.52], [-0.58, 8.19, 34.2], [-4.76, 4.59, 33.02], [-2.49, 5.24, 32.24], [1.04, 7.88, 32.24], [-2.56, 7.64, 31.46], [2.68, 7.57, 30.26], [-3.04, 4.36, 29.93], [-2.62, 7.82, 29.02], [-0.37, 8.28, 28.03], [-3.82, 5.78, 27.97], [1.97, 8.98, 27.33], [-1.66, 6.44, 26.73], [-5.71, 5.87, 37.87], [2.43, 4.95, 37.13], [0.02, 9.16, 36.44], [1.17, 2.95, 36.44], [-0.1, 0.97, 35.49], [2.78, 2.62, 34.52], [4.13, 4.67, 34.2], [-0.05, 1.07, 33.02], [2.22, 1.72, 32.24], [5.75, 4.36, 32.24], [2.13, 4.14, 31.44], [0.28, 9.28, 30.24], [-5.43, 6.07, 29.94], [2.29, 4.17, 28.99], [4.53, 4.94, 28.02], [0.88, 2.23, 28.06], [-0.28, 0.22, 26.99], [2.75, 2.49, 26.4]], "relaxed_positions_A": [[-1.76, 7.15, 6.93], [3.54, 3.27, 7.33], [-1.76, 5.98, 7.24], [5.3, 4.78, 7.58], [-0.0, 8.4, 9.68], [5.3, 4.62, 10.02], [-3.53, 7.25, 10.09], [-3.53, 6.09, 10.49], [5.3, 4.31, 12.38], [-3.53, 5.81, 12.85], [-1.77, 8.45, 12.85], [-1.77, 7.31, 13.33], [0.0, 5.49, 15.2], [-1.77, 6.99, 15.67], [3.53, 4.36, 15.67], [3.53, 3.22, 16.15], [-1.77, 6.68, 18.02], [3.53, 2.91, 18.5], [-1.77, 5.54, 18.5], [5.3, 4.41, 18.97], [-0.0, 7.9, 20.86], [5.34, 4.13, 21.35], [-3.51, 6.73, 21.25], [-3.53, 5.58, 21.69], [-1.85, 9.01, 23.71], [-3.51, 5.26, 24.01], [-1.8, 7.84, 24.06], [-1.75, 6.67, 24.45], [1.77, 1.88, 6.93], [0.0, 3.27, 7.33], [-5.3, 5.98, 7.24], [1.77, 4.78, 7.58], [3.53, 3.13, 9.68], [1.77, 4.62, 10.02], [-0.0, 1.98, 10.09], [0.0, 0.82, 10.49], [1.77, 4.31, 12.38], [0.0, 0.54, 12.85], [1.77, 3.17, 12.85], [1.77, 2.04, 13.33], [-3.53, 5.49, 15.2], [1.77, 1.72, 15.67], [0.0, 4.36, 15.67], [0.0, 3.22, 16.15], [1.77, 1.4, 18.02], [0.0, 2.91, 18.5], [-5.3, 5.54, 18.5], [1.77, 4.41, 18.97], [-3.49, 7.87, 20.81], [1.79, 4.14, 21.21], [-0.01, 1.47, 21.44], [-0.01, 0.39, 22.04], [1.73, 3.77, 23.41], [-6.95, 5.26, 24.39], [1.88, 2.66, 23.89], [2.07, 1.63, 24.53], [1.77, 7.15, 6.93], [0.0, 8.54, 7.33], [1.77, 5.98, 7.24], [-5.3, 4.78, 7.58], [-3.53, 3.13, 9.68], [-5.3, 4.62, 10.02], [-0.0, 7.25, 10.09], [0.0, 6.09, 10.49], [-5.3, 4.31, 12.38], [0.0, 5.81, 12.85], [1.77, 8.45, 12.85], [1.77, 7.31, 13.33], [3.53, 5.49, 15.2], [1.77, 6.99, 15.67], [0.0, 9.63, 15.67], [0.0, 8.5, 16.15], [1.77, 6.68, 18.02], [0.0, 8.18, 18.5], [1.77, 5.54, 18.5], [-5.3, 4.41, 18.97], [3.51, 7.86, 20.85], [-5.33, 4.12, 21.34], [-0.04, 6.74, 21.26], [-0.07, 5.58, 21.66], [1.84, 9.11, 23.71], [0.03, 5.24, 24.03], [1.79, 7.89, 23.94], [1.73, 6.7, 24.13], [-1.76, 1.88, 6.93], [-3.53, 3.27, 7.33], [5.3, 5.98, 7.24], [-1.76, 4.78, 7.58], [-0.0, 3.13, 9.68], [-1.77, 4.62, 10.02], [3.53, 7.25, 10.09], [3.53, 6.09, 10.49], [-1.77, 4.31, 12.38], [3.53, 5.81, 12.85], [-1.77, 3.17, 12.85], [-1.77, 2.04, 13.33], [0.0, 0.22, 15.2], [-1.77, 1.72, 15.67], [-3.53, 4.36, 15.67], [-3.53, 3.22, 16.15], [-1.77, 1.4, 18.02], [-3.53, 2.91, 18.5], [5.3, 5.54, 18.5], [-1.77, 4.41, 18.97], [-0.01, 2.54, 20.84], [-1.78, 4.04, 21.28], [3.57, 6.73, 21.32], [3.62, 5.6, 21.79], [-1.75, 3.71, 23.67], [3.49, 5.24, 24.21], [-2.05, 2.73, 24.34], [-2.39, 1.78, 25.04], [-1.04, 2.39, 37.79], [0.03, 6.73, 37.05], [4.69, 5.67, 36.36], [-1.23, 4.73, 36.36], [-2.5, 2.75, 35.41], [0.39, 4.4, 34.44], [1.74, 6.46, 34.12], [-2.44, 2.86, 32.94], [-0.18, 3.51, 32.16], [3.36, 6.14, 32.16], [-0.24, 5.92, 31.41], [4.98, 5.84, 30.21], [-0.76, 2.67, 29.83], [-0.13, 6.0, 28.98], [2.08, 6.59, 27.93], [-1.45, 4.15, 27.85], [-2.63, 2.05, 27.06], [0.79, 4.56, 26.7], [-3.4, 4.14, 37.79], [-2.32, 8.49, 37.05], [2.34, 7.43, 36.36], [-3.59, 6.49, 36.36], [-4.85, 4.51, 35.41], [-1.97, 6.16, 34.44], [-0.62, 8.22, 34.12], [-4.8, 4.61, 32.94], [-2.53, 5.27, 32.16], [1.0, 7.9, 32.16], [-2.62, 7.68, 31.39], [2.63, 7.58, 30.2], [-3.05, 4.36, 29.84], [-2.63, 7.81, 28.97], [-0.4, 8.28, 27.99], [-3.86, 5.81, 27.92], [1.91, 9.04, 27.3], [-1.67, 6.47, 26.7], [-5.75, 5.9, 37.79], [2.39, 4.97, 37.05], [-0.02, 9.19, 36.36], [1.12, 2.98, 36.36], [-0.14, 1.0, 35.41], [2.74, 2.65, 34.44], [4.09, 4.7, 34.12], [-0.09, 1.1, 32.94], [2.18, 1.75, 32.16], [5.71, 4.39, 32.16], [2.1, 4.16, 31.38], [0.24, 9.29, 30.2], [-5.48, 6.11, 29.89], [2.24, 4.23, 28.93], [4.44, 4.91, 27.95], [0.88, 2.25, 27.97], [-0.32, 0.22, 26.99], [2.82, 2.6, 26.38]], "largest_force_eV_per_A": 0.204}, "notes_on_the_results": {"warnings": ["The joined cell has rearranged, moving an atom of Ge in PtGe₂ by 1.3 Å, and another search could end elsewhere.", "Alone, the slab of PtGe₂ has rearranged, moving an atom of Ge by 1.2 Å, much as in the joined cell. Its bare levels are that slab's, and the work is measured against it."]}, "run_times": ["structure search with the learned potential PET-MAD and D3 (166 atoms): 610 s on 16 vCPUs (AMD EPYC).", "r²SCAN+rVV10 potentials and edges of a bulk crystal in our DFT code (4 atoms): 4 s on 16 vCPUs (AMD EPYC).", "HSE06 band edges of a bulk crystal in our DFT code (4 atoms): 6 s on 16 vCPUs (AMD EPYC).", "r²SCAN+rVV10 relaxation of a slab in our DFT code, 3 runs (54 to 166 atoms): 57 to 875 s each on 16 vCPUs (Intel Xeon).", "r²SCAN+rVV10 single point of a slab in our DFT code, 3 runs (54 to 166 atoms): 51 to 315 s each on 16 vCPUs (AMD EPYC, Intel Xeon)."]}